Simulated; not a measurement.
{"series": "Paramagnetic pairs with Sn on a site of Ga in zinc-blende GaAs, at the charge 0", "what_changes": "its partner (a small v is a vacancy)", "about": "These values are gathered from the members' own records, and the series may have further members that aren't given here. A pair of members is compared in the methods that have both. The methods disagree on it if two put it in opposite orders, each by more than any stated margin, and it's otherwise too close to tell if one is within that margin. Signs are counted likewise. A percentage is null where the mean size is within the margin. Agreement between methods doesn't show that they're right.", "quantities": [{"quantity": "the principal hyperfine coupling of ⁷⁵As, for the shell and along the axis where it's largest in HSE06, in MHz", "methods_and_checks": ["These are calculated by DFT in VASP, in HSE06, a dielectric-dependent PBE0, r²SCAN and PBEsol, all at HSE06's static structure, with no spin–orbit coupling. Even in the hybrids, a small isotropic part can be off by tens of per cent or more for that reason, as each record's tests on radicals show. Each cell has one k-point. For the same spin density a coupling goes as 1/S. Against measured couplings, HSE06's median error in size was 7% for nuclei other than transition-metal guests' own, which passed our check, and 39% for those, which missed it: d³ and d⁵ ions were too small, and the d⁷ and d⁸ ions of Co, Ni and Cu too large."], "members": [{"member": "As_Ga, S = 1/2", "HSE06": 1410.0, "DD-PBE0": 1158.0, "r²SCAN": 1280.0, "PBEsol": 929.0}, {"member": "N_As, S = 1/2", "HSE06": 190.0, "DD-PBE0": 167.0, "r²SCAN": 183.0, "PBEsol": 147.0}, {"member": "v_Ga, S = 1", "note": "its spin is spread widely. In PBEsol this coupling differs between the one k-point and a mesh by 14% of the larger."}]}, {"quantity": "the principal hyperfine coupling of ⁶⁹Ga, for the shell and along the axis where it's largest in HSE06, in MHz", "methods_and_checks": ["These are calculated by DFT in VASP, in HSE06, a dielectric-dependent PBE0, r²SCAN and PBEsol, all at HSE06's static structure, with no spin–orbit coupling. Even in the hybrids, a small isotropic part can be off by tens of per cent or more for that reason, as each record's tests on radicals show. Each cell has one k-point. For the same spin density a coupling goes as 1/S. Against measured couplings, HSE06's median error in size was 7% for nuclei other than transition-metal guests' own, which passed our check, and 39% for those, which missed it: d³ and d⁵ ions were too small, and the d⁷ and d⁸ ions of Co, Ni and Cu too large."], "members": [{"member": "As_Ga, S = 1/2", "note": "In PBEsol this coupling differs between the one k-point and a mesh by 14% of the larger.", "HSE06": 44.5, "DD-PBE0": 54.8, "r²SCAN": 49.5, "PBEsol": 65.7}, {"member": "N_As, S = 1/2", "HSE06": 93.4, "DD-PBE0": 90.6, "r²SCAN": 93.0, "PBEsol": 85.2}, {"member": "v_Ga, S = 1", "note": "its spin is spread widely. In PBEsol this coupling differs between the one k-point and a mesh by 13% of the larger."}]}]}